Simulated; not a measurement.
{"series": "Zr at the Σ5 (310)[001] symmetric tilt boundary of fcc metals", "what_changes": "the host", "about": "These values are gathered from the members' own records, and the series may have further members that aren't given here. A pair of members is compared in the methods that have both. The methods disagree on it if two put it in opposite orders, each by more than any stated margin, and it's otherwise too close to tell if one is within that margin. Signs are counted likewise. A percentage is null where the mean size is within the margin. Agreement between methods doesn't show that they're right.", "quantities": [{"quantity": "segregation energy, in eV: the guest's lowest form at the boundary less its lowest in the bulk, so negative where it's bound", "methods_and_checks": ["r²SCAN relaxations, from a learned potential's search, with the other methods as single points on those structures, scaled to their own lattices. They're at 0 K, with one guest in a small periodic cell. In our tests on 14 cases in metals, twice the area moved the lowest segregation energy by 0.04 eV on average (6% of the mean size, and at most 0.20 eV), and the change in the work of separation by 0.05 eV on average (5% of the mean size, and at most 0.39 eV). Harder searches on other potentials found a form over 0.05 eV lower, in the bulk or at the boundary, in none of 40 random cases, and on the faces in 1 of 40. This sort missed its lab check, of segregation energies in metals. Differences between guests' enthalpies in one metal were off by 0.43 eV, or 139% of their measured size. The median of three of our higher-energy boundaries stood for a polycrystal. Ours is the lowest site's energy at 0 K, while a measurement is made hot, and averages over many sites."], "members": [{"member": "Al", "note": "In our tests transition metals in aluminium still felt their images in cells of this size, so the values may be off by about 0.1 eV, which can be all of a weak binding.", "r²SCAN": -0.72, "PBEsol": -0.37, "RPBE": -0.37}, {"member": "Cu", "r²SCAN": -1.71, "PBEsol": -1.69, "RPBE": -1.4}, {"member": "Rh", "r²SCAN": -0.88, "PBEsol": -1.01, "RPBE": -0.81}], "agreement": {"margin": 0.05, "all methods": {"on_each_member's_sign": {"agree": 3, "disagree": 0}, "on_each_pair's_order": {"agree": 3, "disagree": 0}}, "PBEsol against r²SCAN": {"on_each_member's_sign": {"agree": 3, "disagree": 0}, "on_each_pair's_order": {"agree": 3, "disagree": 0}, "mean_difference": 0.08, "mean_absolute_difference_as_percent_of_the_mean_size": 15.1, "mean_absolute_difference_in_changes_between_members_as_percent_of_their_mean_size": 48.5}, "RPBE against r²SCAN": {"on_each_member's_sign": {"agree": 3, "disagree": 0}, "on_each_pair's_order": {"agree": 3, "disagree": 0}, "mean_difference": 0.243, "mean_absolute_difference_as_percent_of_the_mean_size": 22.1, "mean_absolute_difference_in_changes_between_members_as_percent_of_their_mean_size": 28.3}}}, {"quantity": "change in the ideal work of separation, in eV for each guest, when the boundary is parted into two free faces, with the guest in its lowest form on or just under either face", "methods_and_checks": ["r²SCAN relaxations, from a learned potential's search, with the other methods as single points on those structures, scaled to their own lattices. They're at 0 K, with one guest in a small periodic cell. In our tests on 14 cases in metals, twice the area moved the lowest segregation energy by 0.04 eV on average (6% of the mean size, and at most 0.20 eV), and the change in the work of separation by 0.05 eV on average (5% of the mean size, and at most 0.39 eV). Harder searches on other potentials found a form over 0.05 eV lower, in the bulk or at the boundary, in none of 40 random cases, and on the faces in 1 of 40. This sort passed its lab check, of the sign of a guest's effect on cohesion in metals. Most of those measurements are loose, and the size of the change is unchecked."], "members": [{"member": "Al", "note": "In our tests transition metals in aluminium still felt their images in cells of this size, so the values may be off by about 0.1 eV, which can be all of a weak binding.", "r²SCAN": 0.88, "PBEsol": 0.66, "RPBE": 0.65}, {"member": "Cu", "r²SCAN": 1.12, "PBEsol": 1.16, "RPBE": 1.19}, {"member": "Rh", "r²SCAN": 0.4, "PBEsol": 0.43, "RPBE": 0.48}], "agreement": {"margin": 0.05, "all methods": {"on_each_member's_sign": {"agree": 3, "disagree": 0}, "on_each_pair's_order": {"agree": 3, "disagree": 0}}, "PBEsol against r²SCAN": {"on_each_member's_sign": {"agree": 3, "disagree": 0}, "on_each_pair's_order": {"agree": 3, "disagree": 0}, "mean_difference": -0.05, "mean_absolute_difference_as_percent_of_the_mean_size": 12.1, "mean_absolute_difference_in_changes_between_members_as_percent_of_their_mean_size": 36.1}, "RPBE against r²SCAN": {"on_each_member's_sign": {"agree": 3, "disagree": 0}, "on_each_pair's_order": {"agree": 3, "disagree": 0}, "mean_difference": -0.0267, "mean_absolute_difference_as_percent_of_the_mean_size": 15.8, "mean_absolute_difference_in_changes_between_members_as_percent_of_their_mean_size": 43.1}}}]}